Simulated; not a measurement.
{"series": "O replaced by 2 Cl (1 for each (1×1) cell), on bare (111) faces of the class: oxide", "what_changes": "the material, and with it the slab's cell and thickness", "about": "These values are gathered from the members' own records, and the series may have further members that aren't given here. A pair of members is compared in the methods that have both. The methods disagree on it if two put it in opposite orders, each by more than any stated margin, and it's otherwise too close to tell if one is within that margin. Signs are counted likewise. A percentage is null where the mean size is within the margin. Agreement between methods doesn't show that they're right.", "quantities": [{"quantity": "the mean energy of O(surface) + 2 HCl(g) → 2 Cl(surface) + H₂O(g), in eV", "methods_and_checks": ["r²SCAN+rVV10, on the lowest structures that a search on learned potentials and DFT's relaxations found. A mean or a change counts from the starting surface. RPBE, rev-vdW-DF2 and HSE06 are single points on the r²SCAN+rVV10 structures and lattice, and of those only rev-vdW-DF2 has dispersion. The cell keeps the untreated lattice, so a modified layer can be strained. Energies have no zero-point, thermal or spin–orbit terms, and none is a barrier. These values haven't been checked against measurements."], "members": [{"member": "bare bixbyite In₂O₃(111), at 0.6 per nm²", "note": "The added atoms lie on the surface, and break none of its back bonds.", "r²SCAN+rVV10": -3.26, "RPBE": -2.22, "rev-vdW-DF2": -2.84, "HSE06": -2.92}, {"member": "bare bixbyite Y₂O₃(111), at 0.5 per nm²", "note": "The added atoms lie on the surface, and break none of its back bonds.", "r²SCAN+rVV10": -3.94, "RPBE": -3.0, "rev-vdW-DF2": -3.55, "HSE06": -3.64}], "agreement": {"margin": 0.03, "all methods": {"on_each_member's_sign": {"agree": 2, "disagree": 0}, "on_each_pair's_order": {"agree": 1, "disagree": 0}}, "RPBE against r²SCAN+rVV10": {"on_each_member's_sign": {"agree": 2, "disagree": 0}, "on_each_pair's_order": {"agree": 1, "disagree": 0}, "mean_difference": 0.99, "mean_absolute_difference_as_percent_of_the_mean_size": 27.5, "mean_absolute_difference_in_changes_between_members_as_percent_of_their_mean_size": 14.7}, "rev-vdW-DF2 against r²SCAN+rVV10": {"on_each_member's_sign": {"agree": 2, "disagree": 0}, "on_each_pair's_order": {"agree": 1, "disagree": 0}, "mean_difference": 0.405, "mean_absolute_difference_as_percent_of_the_mean_size": 11.3, "mean_absolute_difference_in_changes_between_members_as_percent_of_their_mean_size": 4.4}, "HSE06 against r²SCAN+rVV10": {"on_each_member's_sign": {"agree": 2, "disagree": 0}, "on_each_pair's_order": {"agree": 1, "disagree": 0}, "mean_difference": 0.32, "mean_absolute_difference_as_percent_of_the_mean_size": 8.9, "mean_absolute_difference_in_changes_between_members_as_percent_of_their_mean_size": 5.9}}}, {"quantity": "the rise of the vacuum level over the slab's inside, in eV", "methods_and_checks": ["r²SCAN+rVV10, on the lowest structures that a search on learned potentials and DFT's relaxations found. A mean or a change counts from the starting surface. RPBE, rev-vdW-DF2 and HSE06 are single points on the r²SCAN+rVV10 structures and lattice, and of those only rev-vdW-DF2 has dispersion. The cell keeps the untreated lattice, so a modified layer can be strained. Energies have no zero-point, thermal or spin–orbit terms, and none is a barrier. These values haven't been checked against measurements."], "members": [{"member": "bare bixbyite In₂O₃(111), at 0.6 per nm²", "r²SCAN+rVV10": 0.23, "RPBE": 0.24, "rev-vdW-DF2": 0.21, "HSE06": 0.26}, {"member": "bare bixbyite Y₂O₃(111), at 0.5 per nm²", "r²SCAN+rVV10": 0.33, "RPBE": 0.33, "rev-vdW-DF2": 0.3, "HSE06": 0.34}], "agreement": {"margin": 0.03, "all methods": {"on_each_member's_sign": {"agree": 2, "disagree": 0}, "on_each_pair's_order": {"agree": 1, "disagree": 0}}, "RPBE against r²SCAN+rVV10": {"on_each_member's_sign": {"agree": 2, "disagree": 0}, "on_each_pair's_order": {"agree": 1, "disagree": 0}, "mean_difference": 0.005, "mean_absolute_difference_as_percent_of_the_mean_size": 1.8, "mean_absolute_difference_in_changes_between_members_as_percent_of_their_mean_size": 10.0}, "rev-vdW-DF2 against r²SCAN+rVV10": {"on_each_member's_sign": {"agree": 2, "disagree": 0}, "on_each_pair's_order": {"agree": 1, "disagree": 0}, "mean_difference": -0.025, "mean_absolute_difference_as_percent_of_the_mean_size": 8.9, "mean_absolute_difference_in_changes_between_members_as_percent_of_their_mean_size": 10.0}, "HSE06 against r²SCAN+rVV10": {"on_each_member's_sign": {"agree": 2, "disagree": 0}, "on_each_pair's_order": {"agree": 1, "disagree": 0}, "mean_difference": 0.02, "mean_absolute_difference_as_percent_of_the_mean_size": 7.1, "mean_absolute_difference_in_changes_between_members_as_percent_of_their_mean_size": 20.0}}}]}